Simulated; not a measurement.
{"property": "local vibrational modes of a defect", "host": "crystalline InGaZnO₄, with Ga and Zn ordered in rows", "formula": "InGaZnO4", "defect": "N on a site of O paired with N on a site of O", "symbol": "N_O–N_O", "charge": "+1", "space_group_of_the_host": "P2/m", "series": ["Local modes of N on a site of O paired with another defect, in crystalline InGaZnO₄, with Ga and Zn ordered in rows", "Local modes of N_O–N_O in crystalline InGaZnO₄, with Ga and Zn ordered in rows, by charge", "Local modes of N_O–N_O(+1) across hosts"], "method": "Every value is calculated by DFT, and not measured, in the plane-wave PAW program VASP 6.6.1, and is in the meta-GGA r²SCAN unless it's under another method's name. The cell has 84 sites, on the lattice of r²SCAN in our DFT code, with one mean-value k-point, a cutoff of 500 eV and the PAW files Ga_d_GW, In_d, N_GW_new, O_GW_new and Zn_GW. Its charge has a uniform background, and its forces no correction for that. Each run began with a rough one in PBEsol, from neutral atoms, whose mismatch in charge can set off a BRMIX warning there. The form and spin that it starts from were the lowest at this charge in HSE06, in a search of many sites, shapes and spins in our DFT code, on an earlier build, in which this charge is stable for some Fermi levels. That leaves out states whose carrier spreads into the host's bands. Such a search misses a lower form in about 4% of cases. r²SCAN relaxed that start, and moved each light atom (N#2 and N#1) by ±0.02 Å along three axes. The other force constants began as the perfect supercell's in r²SCAN, with guessed springs for new bonds. Those that a local mode needs were then calculated, by further moves along it, until at least 95% of it lay along calculated moves. That analysis is by our own code. To compare methods, the screened hybrid HSE06 and the GGAs PBEsol and RPBE were each set to relax the defect in that cell, and to move it there along the highest of those modes, up to three (only the highest of a degenerate set), allowing for a small change in their shape. All keep that one lattice. Each method's own would change its values. There is no dispersion term, spin–orbit coupling, temperature or zero-point expansion of the lattice.", "lab_check": "For modes of heavier atoms, r²SCAN passed a check against 45 measured lines in semiconductors, with none in an oxide. It found no mode for one. Its harmonic values of the rest were 2.0% off on average and 9% at worst, and its changes between defects in one host were 8% off, with the right sign in 269 of the 270 that were over 3%. HSE06 was about 2% off, and PBEsol and RPBE 3 to 4% too low. Over both H and heavier atoms, 45 isotope shifts were 4.6% off. Most of the measured lines were read in abstracts, reviews and tables, and no mode in a gap of the host's bands was among them.", "known_error": "In 95 defects in oxides, nitrides and other crystals with wide gaps, a cell of about twice this size changed local modes by 0.5% on average and 2.6% at most, but for one that relaxed otherwise. A 2×2×2 k-mesh changed those of about 120 defects by 0.2% on average and 3% at most. Harder PAW files at 950 eV changed 115 defects' modes by 0.5% on average and 7% at most. Moving every atom changed three defects' by at most 0.2%. A mode near a band's edge can count as local in one cell and not in another, and one can be missed if it's weakly localised, above all in a gap, or if it lies mostly on a displaced neighbour. Under 1,000 cm⁻¹ HSE06's values, which come from its forces, are now and then rough. ", "definitions": "A local mode here lies outside the perfect crystal's phonon bands (over 1% above their top, or in a gap and 2.5% clear of them), and has at least 30% of its kinetic energy on the light atoms and their neighbours. The defect's other atoms may have modes of their own, which are given apart, and only where they were calculated and lie over 2% above the bands. The point group is that of the atoms within about 3 Å of the defect, to 0.05 Å. Modes that it makes degenerate are given as one, at their mean, since the cell's shape and its k-points can split them, and can lower the point group too. Wavenumbers are harmonic unless they're called anharmonic, and are for each element's commonest isotope. Whether a mode shows in infrared absorption or Raman scattering isn't calculated. A light atom's force constants and own wavenumbers are with every other atom held, along its three principal axes, and aren't lines of a spectrum. Its quartiles are those of the wavenumbers among which its kinetic energy along that axis is shared once all atoms move. Inside the host's bands these are rough, since they rest mostly on the perfect crystal's force constants, and are no sharp lines. A small v is a vacancy.", "notes": ["In the search this charge was stable over less than 0.15 eV of Fermi levels in HSE06, so it may not occur in equilibrium.", "The calculated moves show that the defect has a further mode above the host's bands. It has no value here, as it lies mostly on other atoms, or wasn't calculated in full."], "structure_in_r²SCAN": {"shape": "One N lies 0.66 Å from a 4-fold site of O, with 1 N at 1.42 Å, 2 Ga at 1.85 to 2.41 Å and 2 Zn at 2.24 to 2.25 Å. One N lies 0.66 Å from a 4-fold site of O, with 1 N at 1.42 Å, 2 Ga at 1.86 to 2.41 Å and 2 Zn at 2.24 to 2.25 Å. Those two atoms are 1.42 Å apart.", "point_group": "Ci, but within 0.15 Å of C2h", "atoms_Å": {"N#1": "0.000 0.000 0.000", "N#2": "0.564 0.320 1.258", "Ga#3": "1.390 0.769 -0.958", "Ga#4": "-0.826 -0.450 2.215", "Zn#5": "1.126 2.402 1.855", "Zn#6": "-0.561 -2.085 -0.598", "Zn#7": "2.663 -0.244 1.838", "Zn#8": "-2.102 0.565 -0.580", "O#9": "1.178 0.609 -2.751", "O#10": "-0.612 -0.289 4.008"}, "largest_force_left_eV/Å": 0.009}, "electrons_in_r²SCAN": {"net_spin_μB": 1, "moments_in_the_atoms'_spheres_μB": {"N#1": 0.3, "N#2": 0.3}, "least_gap_within_one_spin_at_the_k_point_eV": 1.66, "energies_of_other_net_spins_above_it_unrelaxed_eV": {"3 μB": 2.4}}, "top_of_the_host's_phonon_bands_in_r²SCAN": "697 cm⁻¹, from the force constants of a perfect cell of 168 sites. Those lack the long-range field of the longest longitudinal optical waves, which may lie higher, or in a gap. Without that field a gap among the optical bands can also close, and a mode in it then isn't listed.", "local_modes": [{"r²SCAN_wavenumber_cm⁻¹": 997, "degeneracy": 1, "lies": "43% above the host's phonon bands", "motion": "It mainly stretches N#2–N#1.", "shares_of_its_kinetic_energy": {"N#1": 0.5, "N#2": 0.5}, "moves_for_a_longest_of_1": {"N#1": "-0.06 -0.04 -1.00", "N#2": "0.06 0.04 1.00"}, "changes_of_bonds_with_those_moves": {"N#1–N#2": 1.84, "N#2–Ga#4": -0.48, "N#2–Zn#5": -0.32, "N#2–Zn#7": -0.3, "N#1–Ga#3": -0.48, "N#1–Zn#6": -0.32, "N#1–Zn#8": -0.3}, "isotopes_in_r²SCAN": [{"change": "¹⁵N in place of ¹⁴N at N#2 and N#1", "wavenumber_cm⁻¹": 964, "shift_cm⁻¹": -33.6}], "by_method_cm⁻¹": {"r²SCAN": 997, "HSE06": 1091, "PBEsol": 1016, "RPBE": 1003}, "methods'_range_as_%_of_their_mean": 9.2}, {"r²SCAN_wavenumber_cm⁻¹": 764, "degeneracy": 1, "lies": "10% above the host's phonon bands", "shares_of_its_kinetic_energy": {"N#2": 0.35, "N#1": 0.34, "O#9": 0.1, "O#10": 0.09, "Ga#3": 0.06, "Ga#4": 0.05}, "moves_for_a_longest_of_1": {"N#1": "-0.85 -0.49 0.05", "N#2": "0.86 0.50 -0.06", "Ga#3": "0.09 0.05 -0.15", "Ga#4": "-0.09 -0.05 0.15", "O#9": "0.02 0.01 0.50", "O#10": "-0.02 0.00 -0.47"}, "changes_of_bonds_with_those_moves": {"N#1–N#2": 0.8, "N#2–Ga#4": 1.05, "N#2–Zn#5": -0.66, "N#2–Zn#7": -0.66, "N#1–Ga#3": 1.03, "N#1–Zn#6": -0.65, "N#1–Zn#8": -0.65}, "isotopes_in_r²SCAN": [{"change": "¹⁵N in place of ¹⁴N at N#2 and N#1", "wavenumber_cm⁻¹": 750, "shift_cm⁻¹": -14.1}], "by_method_cm⁻¹": {"r²SCAN": 764, "HSE06": 780, "PBEsol": 750, "RPBE": 756}, "methods'_range_as_%_of_their_mean": 4.0}, {"r²SCAN_wavenumber_cm⁻¹": 744, "degeneracy": 1, "lies": "7% above the host's phonon bands", "shares_of_its_kinetic_energy": {"N#1": 0.4, "N#2": 0.39, "Ga#3": 0.04, "Ga#4": 0.04}, "moves_for_a_longest_of_1": {"N#1": "-0.72 -0.41 0.56", "N#2": "-0.71 -0.40 0.56", "Ga#3": "0.10 0.06 -0.08", "Ga#4": "0.10 0.06 -0.08", "O#9": "0.00 0.01 -0.16", "O#10": "0.00 0.01 -0.17"}, "changes_of_bonds_with_those_moves": {"N#2–Ga#4": -1.13, "N#2–Zn#5": 0.4, "N#2–Zn#7": 0.42, "N#1–Ga#3": 1.14, "N#1–Zn#6": -0.42, "N#1–Zn#8": -0.43}, "isotopes_in_r²SCAN": [{"change": "¹⁵N in place of ¹⁴N at N#2 and N#1", "wavenumber_cm⁻¹": 725, "shift_cm⁻¹": -19.5}], "by_method_cm⁻¹": {"r²SCAN": 744, "HSE06": 751, "PBEsol": 722, "RPBE": 728}, "methods'_range_as_%_of_their_mean": 3.9}], "light_atoms_in_r²SCAN": [{"atom": "N#2", "neighbours_Å": {"N#1": 1.416, "Ga#4": 1.855, "Zn#5": 2.238, "Zn#7": 2.25}, "principal_axes": [{"axis": "-0.33 -0.18 0.93", "force_constant_eV/Å²": 32.0, "own_wavenumber_cm⁻¹": 788, "quartiles_cm⁻¹": [730, 740, 1000]}, {"axis": "0.80 0.46 0.38", "force_constant_eV/Å²": 20.9, "own_wavenumber_cm⁻¹": 636, "quartiles_cm⁻¹": [240, 730, 760]}, {"axis": "-0.50 0.87 0.00", "force_constant_eV/Å²": 6.4, "own_wavenumber_cm⁻¹": 352, "quartiles_cm⁻¹": [220, 360, 420]}]}, {"atom": "N#1", "neighbours_Å": {"N#2": 1.416, "Ga#3": 1.855, "Zn#6": 2.24, "Zn#8": 2.252}, "principal_axes": [{"axis": "-0.33 -0.18 0.93", "force_constant_eV/Å²": 32.0, "own_wavenumber_cm⁻¹": 789, "quartiles_cm⁻¹": [730, 740, 1000]}, {"axis": "0.80 0.46 0.37", "force_constant_eV/Å²": 20.8, "own_wavenumber_cm⁻¹": 636, "quartiles_cm⁻¹": [240, 730, 760]}, {"axis": "-0.50 0.87 0.00", "force_constant_eV/Å²": 6.38, "own_wavenumber_cm⁻¹": 352, "quartiles_cm⁻¹": [220, 360, 420]}]}], "bonds_by_method_Å": {"N#1–N#2": {"r²SCAN": 1.416, "HSE06": 1.393, "PBEsol": 1.403, "RPBE": 1.412}}, "host_crystal": {"primitive_cell_Å": ["6.6346 0.0248 0.0275", "-1.6479 2.8543 0.0000", "1.6985 0.9806 8.6074"], "supercell_matrices": {"84 sites": [[1, 2, -1], [0, -2, -1], [-1, 2, 0]]}}, "run_times": ["r²SCAN relaxation, force constants and local modes, in VASP, in the small cell (84 atoms): 5,397 s on 32 vCPUs (AMD EPYC).", "HSE06 relaxation and displacements, in VASP, in the small cell (84 atoms): 11,615 s on 32 vCPUs (Intel Xeon).", "PBEsol relaxation and displacements, in VASP, in the small cell (84 atoms): 1,576 s on 16 vCPUs (AMD EPYC).", "RPBE relaxation and displacements, in VASP, in the small cell (84 atoms): 2,406 s on 16 vCPUs (AMD EPYC).", "r²SCAN single point at another spin, in VASP, in the small cell (84 atoms): 471 s on 16 vCPUs (AMD EPYC)."]}